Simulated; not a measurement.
{"series": "Clusters of 2 atoms on monolayer 1T-HfS₂", "what_changes": "the metal", "about": "These values are gathered from the members' own records, and the series may have further members that aren't given here. A pair of members is compared in the methods that have both. The methods disagree on it if two put it in opposite orders, each by more than any stated margin, and it's otherwise too close to tell if one is within that margin. Signs are counted likewise. A percentage is null where the mean size is within the margin. Agreement between methods doesn't show that they're right.", "quantities": [{"quantity": "heaped less flat, for the whole cluster (positive if flat is lower), in eV", "methods_and_checks": ["Slab DFT in our DFT code, on the lowest flat and heaped clusters that a search with learned potentials and DFT found. Each semilocal method relaxed those, and any hybrid's or VASP's values are single points. A positive binding is a gain. One that breaks or much stretches a bond of the slab counts as reacted, and is used only where no other was found, or where most clusters react. A cluster is heaped if an atom sits on top of others, or stands over 1.2 Å above one and clearly further from the slab, so an upright one counts. Any other is called flat, and can be tilted, puckered or even three-dimensional. Either may be a saddle. This method missed our own marks against measurements. In r²SCAN+rVV10, dimers' binding on metals had a median error of 47% (0.09 eV; always guessing the measured median gives 34%), too strong in 6 of 14, with the right sign in 10 of 11 changes over 0.1 eV. Lone atoms' binding, nearly all on metals, had a median error of 26% (0.53 eV; always guessing the measured median gives 15%), too strong in 21 of 26, with the right sign in 48 of 62 changes over 0.1 eV. Whether the flat cluster of six is the lower gave the observed wetting in 50 of 59 pairs, and wrongly said 'wets' in 9 and 'does not wet' in 0, while guessing that metals alone are wetted gets 50. No nitride, silica or passivated face was among these. The search can miss a form's lowest cluster, and the slab, its mesh or a sheet's cell can be too small. A search of twice the effort from another seed, on 25 random pairs whose surface mostly stays intact, ended over 0.1 eV lower for 8 of 129 structures and as much higher for 1 (by at most 1.2 eV, or 11% of that one's binding against free atoms). It found 6 forms that the first hadn't, and missed 3. With a denser mesh (and a metal one layer thicker) or a wider sheet, the binding per atom of 12 clusters of four against free atoms moved by at most 0.09 eV (2%). Heaped less flat moved by at most 0.11 eV (10% of its mean size), but for one case whose new search missed the lowest heap, by 2.0 eV."], "members": [{"member": "Ag", "note": "Its own record lists doubts.", "r²SCAN+rVV10": 0.24, "PBEsol": 0.26, "rev-vdW-DF2": 0.11, "HSE06+D3(BJ)": 0.24}, {"member": "Al", "note": "Its own record lists doubts.", "r²SCAN+rVV10": 0.54, "PBEsol": 0.81, "HSE06+D3(BJ)": 0.56}, {"member": "Au", "note": "Its own record lists doubts.", "r²SCAN+rVV10": -0.18, "PBEsol": 0.02, "rev-vdW-DF2": -0.22, "HSE06+D3(BJ)": -0.16}, {"member": "Co", "note": "A reacted structure lies 0.3 eV lower in r²SCAN+rVV10. Its own record lists doubts.", "r²SCAN+rVV10": 1.44, "PBEsol": 2.07, "rev-vdW-DF2": 1.68, "HSE06+D3(BJ)": 1.03}, {"member": "Cu", "note": "Its own record lists doubts.", "r²SCAN+rVV10": 1.01, "PBEsol": 1.31, "rev-vdW-DF2": 0.78, "HSE06+D3(BJ)": 0.77}, {"member": "Fe", "note": "Its own record lists doubts.", "r²SCAN+rVV10": 0.98, "PBEsol": 1.49, "rev-vdW-DF2": 1.15, "HSE06+D3(BJ)": 0.75}, {"member": "In", "note": "Its own record lists doubts.", "r²SCAN+rVV10": 1.3, "PBEsol": 1.29, "HSE06+D3(BJ)": 1.34}, {"member": "Mg", "note": "Its own record lists doubts.", "r²SCAN+rVV10": 0.44, "PBEsol": 0.58, "rev-vdW-DF2": 0.34, "HSE06+D3(BJ)": 0.33}, {"member": "Mn", "note": "Its own record lists doubts.", "r²SCAN+rVV10": 0.7, "rev-vdW-DF2": 0.84, "HSE06+D3(BJ)": 0.58}, {"member": "Mo", "note": "A reacted structure lies 0.7 eV lower in r²SCAN+rVV10. Its own record lists doubts.", "r²SCAN+rVV10": 0.41, "PBEsol": 0.89, "rev-vdW-DF2": 0.72, "HSE06+D3(BJ)": 0.48}, {"member": "Nb", "note": "Its own record lists doubts.", "r²SCAN+rVV10": 2.35, "PBEsol": 2.99, "rev-vdW-DF2": 2.45, "HSE06+D3(BJ)": 2.65}, {"member": "Ni", "note": "Its own record lists doubts.", "r²SCAN+rVV10": 2.71, "rev-vdW-DF2": 3.04, "HSE06+D3(BJ)": 2.08}, {"member": "Re", "note": "Its flat form's atoms differ in height by 1.1 Å, so that form isn't a level layer. A reacted structure lies 2.3 eV lower in r²SCAN+rVV10. Its own record lists doubts.", "r²SCAN+rVV10": -0.13, "HSE06+D3(BJ)": 0.04}, {"member": "Sb", "note": "In PBEsol its lone adatom is another, from a wider search.", "r²SCAN+rVV10": 0.08, "PBEsol": 0.12, "rev-vdW-DF2": 0.1, "HSE06+D3(BJ)": 0.16}, {"member": "Ta", "note": "A reacted structure lies 2.1 eV lower in r²SCAN+rVV10. Its own record lists doubts.", "r²SCAN+rVV10": 1.37, "PBEsol": 1.64, "rev-vdW-DF2": 1.25, "HSE06+D3(BJ)": 1.36}, {"member": "Ti", "note": "Its own record lists doubts.", "r²SCAN+rVV10": 2.57, "rev-vdW-DF2": 2.79, "HSE06+D3(BJ)": 2.86}, {"member": "W", "note": "A reacted structure lies 1.3 eV lower in r²SCAN+rVV10. Its own record lists doubts.", "r²SCAN+rVV10": 0.66, "PBEsol": 1.06, "rev-vdW-DF2": 0.76, "HSE06+D3(BJ)": 0.72}, {"member": "Zn", "note": "Its own record lists doubts.", "r²SCAN+rVV10": -0.05, "PBEsol": 0.01, "rev-vdW-DF2": 0.13, "HSE06+D3(BJ)": 0.05}], "agreement": {"margin": 0.05, "all methods": {"on_each_member's_sign": {"agree": 15, "disagree": 0, "too_close_to_tell": 3}, "on_each_pair's_order": {"agree": 131, "disagree": 8, "too_close_to_tell": 14}}, "HSE06+D3(BJ) against r²SCAN+rVV10": {"on_each_member's_sign": {"agree": 16, "disagree": 0, "too_close_to_tell": 2}, "on_each_pair's_order": {"agree": 140, "disagree": 4, "too_close_to_tell": 9}, "mean_difference": -0.0333, "mean_absolute_difference_as_percent_of_the_mean_size": 16.9, "mean_absolute_difference_in_changes_between_members_as_percent_of_their_mean_size": 24.8}, "rev-vdW-DF2 against r²SCAN+rVV10": {"on_each_member's_sign": {"agree": 14, "disagree": 0, "too_close_to_tell": 1}, "on_each_pair's_order": {"agree": 96, "disagree": 1, "too_close_to_tell": 8}, "mean_difference": 0.0793, "mean_absolute_difference_as_percent_of_the_mean_size": 16.0, "mean_absolute_difference_in_changes_between_members_as_percent_of_their_mean_size": 18.9}, "PBEsol against r²SCAN+rVV10": {"on_each_member's_sign": {"agree": 12, "disagree": 0, "too_close_to_tell": 2}, "on_each_pair's_order": {"agree": 85, "disagree": 2, "too_close_to_tell": 4}, "mean_difference": 0.282, "mean_absolute_difference_as_percent_of_the_mean_size": 35.9, "mean_absolute_difference_in_changes_between_members_as_percent_of_their_mean_size": 32.8}}}, {"quantity": "binding per atom, against lone adatoms, in eV", "methods_and_checks": ["Slab DFT in our DFT code, on the lowest flat and heaped clusters that a search with learned potentials and DFT found. Each semilocal method relaxed those, and any hybrid's or VASP's values are single points. A positive binding is a gain. One that breaks or much stretches a bond of the slab counts as reacted, and is used only where no other was found, or where most clusters react. A cluster is heaped if an atom sits on top of others, or stands over 1.2 Å above one and clearly further from the slab, so an upright one counts. Any other is called flat, and can be tilted, puckered or even three-dimensional. Either may be a saddle. This method missed our own marks against measurements. In r²SCAN+rVV10, dimers' binding on metals had a median error of 47% (0.09 eV; always guessing the measured median gives 34%), too strong in 6 of 14, with the right sign in 10 of 11 changes over 0.1 eV. Lone atoms' binding, nearly all on metals, had a median error of 26% (0.53 eV; always guessing the measured median gives 15%), too strong in 21 of 26, with the right sign in 48 of 62 changes over 0.1 eV. Whether the flat cluster of six is the lower gave the observed wetting in 50 of 59 pairs, and wrongly said 'wets' in 9 and 'does not wet' in 0, while guessing that metals alone are wetted gets 50. No nitride, silica or passivated face was among these. The search can miss a form's lowest cluster, and the slab, its mesh or a sheet's cell can be too small. A search of twice the effort from another seed, on 25 random pairs whose surface mostly stays intact, ended over 0.1 eV lower for 8 of 129 structures and as much higher for 1 (by at most 1.2 eV, or 11% of that one's binding against free atoms). It found 6 forms that the first hadn't, and missed 3. With a denser mesh (and a metal one layer thicker) or a wider sheet, the binding per atom of 12 clusters of four against free atoms moved by at most 0.09 eV (2%). Heaped less flat moved by at most 0.11 eV (10% of its mean size), but for one case whose new search missed the lowest heap, by 2.0 eV."], "members": [{"member": "Ag", "note": "Its own record lists doubts.", "r²SCAN+rVV10": -0.02, "PBEsol": -0.13, "rev-vdW-DF2": 0.0, "HSE06+D3(BJ)": -0.02}, {"member": "Al", "note": "Its own record lists doubts.", "r²SCAN+rVV10": -0.07, "PBEsol": -0.08, "HSE06+D3(BJ)": -0.04}, {"member": "Au", "note": "Its own record lists doubts.", "r²SCAN+rVV10": 0.74, "PBEsol": 0.26, "rev-vdW-DF2": 0.68, "HSE06+D3(BJ)": 0.77}, {"member": "Co", "note": "A reacted structure lies 0.3 eV lower in r²SCAN+rVV10. Its own record lists doubts.", "r²SCAN+rVV10": -0.22, "PBEsol": -0.2, "rev-vdW-DF2": -0.15, "HSE06+D3(BJ)": -0.22}, {"member": "Cu", "note": "Its own record lists doubts.", "r²SCAN+rVV10": -0.33, "PBEsol": -0.37, "rev-vdW-DF2": -0.31, "HSE06+D3(BJ)": -0.29}, {"member": "Fe", "note": "Its own record lists doubts.", "r²SCAN+rVV10": -0.53, "PBEsol": -0.49, "rev-vdW-DF2": -0.45, "HSE06+D3(BJ)": -0.4}, {"member": "In", "note": "Its own record lists doubts.", "r²SCAN+rVV10": -0.09, "PBEsol": -0.09, "HSE06+D3(BJ)": -0.1}, {"member": "Ir", "note": "The surface reacts, and a lower structure may well have been missed.", "r²SCAN+rVV10": 1.14, "PBEsol": 1.01, "rev-vdW-DF2": 1.07, "HSE06+D3(BJ)": 1.13}, {"member": "Mg", "note": "Its own record lists doubts.", "r²SCAN+rVV10": -0.17, "PBEsol": -0.26, "rev-vdW-DF2": -0.16, "HSE06+D3(BJ)": -0.06}, {"member": "Mn", "note": "Its own record lists doubts.", "HSE06+D3(BJ)": -0.17}, {"member": "Mo", "note": "A reacted structure lies 0.7 eV lower in r²SCAN+rVV10. Its own record lists doubts.", "PBEsol": -0.46, "HSE06+D3(BJ)": -0.43}, {"member": "Nb", "note": "Its own record lists doubts.", "r²SCAN+rVV10": -0.01, "PBEsol": -0.07, "rev-vdW-DF2": -0.04, "HSE06+D3(BJ)": -0.04}, {"member": "Ni", "note": "Its own record lists doubts.", "r²SCAN+rVV10": -0.41, "PBEsol": -0.46, "rev-vdW-DF2": -0.4, "HSE06+D3(BJ)": -0.44}, {"member": "Pd", "note": "Its own record lists doubts.", "r²SCAN+rVV10": -0.28, "PBEsol": -0.38, "rev-vdW-DF2": -0.29, "HSE06+D3(BJ)": -0.29}, {"member": "Pt", "note": "The surface reacts, and a lower structure may well have been missed.", "r²SCAN+rVV10": 0.12, "PBEsol": 0.05, "rev-vdW-DF2": 0.12, "HSE06+D3(BJ)": 0.05}, {"member": "Re", "note": "Its flat form's atoms differ in height by 1.1 Å, so that form isn't a level layer. A reacted structure lies 2.3 eV lower in r²SCAN+rVV10. Its own record lists doubts.", "r²SCAN+rVV10": -0.16, "PBEsol": -0.56, "rev-vdW-DF2": -0.25, "HSE06+D3(BJ)": -0.13}, {"member": "Rh", "note": "The surface reacts, and a lower structure may well have been missed.", "r²SCAN+rVV10": 0.63, "PBEsol": 0.58, "rev-vdW-DF2": 0.62, "HSE06+D3(BJ)": 0.53}, {"member": "Sb", "note": "In PBEsol its lone adatom is another, from a wider search.", "r²SCAN+rVV10": 1.1, "PBEsol": 0.87, "rev-vdW-DF2": 1.07, "HSE06+D3(BJ)": 0.99}, {"member": "Sn", "note": "Its own record lists doubts.", "r²SCAN+rVV10": 0.09, "PBEsol": -0.12, "rev-vdW-DF2": -0.09, "HSE06+D3(BJ)": 0.26}, {"member": "Ta", "note": "A reacted structure lies 2.1 eV lower in r²SCAN+rVV10. Its own record lists doubts.", "r²SCAN+rVV10": -0.39, "PBEsol": -0.53, "rev-vdW-DF2": -0.42, "HSE06+D3(BJ)": -0.51}, {"member": "Ti", "note": "Its own record lists doubts.", "r²SCAN+rVV10": -0.15, "PBEsol": -0.07, "rev-vdW-DF2": -0.06, "HSE06+D3(BJ)": -0.09}, {"member": "W", "note": "A reacted structure lies 1.3 eV lower in r²SCAN+rVV10. Its own record lists doubts.", "r²SCAN+rVV10": -0.38, "PBEsol": -0.48, "rev-vdW-DF2": -0.33, "HSE06+D3(BJ)": -0.52}, {"member": "Zn", "note": "Its own record lists doubts.", "r²SCAN+rVV10": 0.22, "PBEsol": 0.26, "rev-vdW-DF2": 0.07, "HSE06+D3(BJ)": -0.04}]}, {"quantity": "energy per atom over the bulk metal, in eV", "methods_and_checks": ["Slab DFT in our DFT code, on the lowest flat and heaped clusters that a search with learned potentials and DFT found. Each semilocal method relaxed those, and any hybrid's or VASP's values are single points. A positive binding is a gain. One that breaks or much stretches a bond of the slab counts as reacted, and is used only where no other was found, or where most clusters react. A cluster is heaped if an atom sits on top of others, or stands over 1.2 Å above one and clearly further from the slab, so an upright one counts. Any other is called flat, and can be tilted, puckered or even three-dimensional. Either may be a saddle. This method missed our own marks against measurements. In r²SCAN+rVV10, dimers' binding on metals had a median error of 47% (0.09 eV; always guessing the measured median gives 34%), too strong in 6 of 14, with the right sign in 10 of 11 changes over 0.1 eV. Lone atoms' binding, nearly all on metals, had a median error of 26% (0.53 eV; always guessing the measured median gives 15%), too strong in 21 of 26, with the right sign in 48 of 62 changes over 0.1 eV. Whether the flat cluster of six is the lower gave the observed wetting in 50 of 59 pairs, and wrongly said 'wets' in 9 and 'does not wet' in 0, while guessing that metals alone are wetted gets 50. No nitride, silica or passivated face was among these. The search can miss a form's lowest cluster, and the slab, its mesh or a sheet's cell can be too small. A search of twice the effort from another seed, on 25 random pairs whose surface mostly stays intact, ended over 0.1 eV lower for 8 of 129 structures and as much higher for 1 (by at most 1.2 eV, or 11% of that one's binding against free atoms). It found 6 forms that the first hadn't, and missed 3. With a denser mesh (and a metal one layer thicker) or a wider sheet, the binding per atom of 12 clusters of four against free atoms moved by at most 0.09 eV (2%). Heaped less flat moved by at most 0.11 eV (10% of its mean size), but for one case whose new search missed the lowest heap, by 2.0 eV."], "members": [{"member": "Ag", "note": "Its own record lists doubts.", "r²SCAN+rVV10": 1.71, "PBEsol": 1.53, "rev-vdW-DF2": 1.46}, {"member": "Al", "note": "Its own record lists doubts.", "r²SCAN+rVV10": 1.43, "PBEsol": 1.03}, {"member": "Au", "note": "Its own record lists doubts.", "r²SCAN+rVV10": 1.84, "PBEsol": 1.68, "rev-vdW-DF2": 1.53}, {"member": "Co", "note": "A reacted structure lies 0.3 eV lower in r²SCAN+rVV10. Its own record lists doubts.", "r²SCAN+rVV10": 1.57, "PBEsol": 1.17, "rev-vdW-DF2": 1.34}, {"member": "Cu", "note": "Its own record lists doubts.", "r²SCAN+rVV10": 1.55, "PBEsol": 1.16, "rev-vdW-DF2": 1.32}, {"member": "Fe", "note": "Its own record lists doubts.", "r²SCAN+rVV10": 1.8, "PBEsol": 1.47, "rev-vdW-DF2": 1.59}, {"member": "Ir", "note": "The surface reacts, and a lower structure may well have been missed.", "r²SCAN+rVV10": 1.57, "PBEsol": 1.21, "rev-vdW-DF2": 1.38}, {"member": "Mg", "note": "Its own record lists doubts.", "r²SCAN+rVV10": 0.47, "PBEsol": 0.23, "rev-vdW-DF2": 0.19}, {"member": "Mo", "note": "A reacted structure lies 0.7 eV lower in r²SCAN+rVV10. Its own record lists doubts.", "r²SCAN+rVV10": 3.21, "PBEsol": 2.94, "rev-vdW-DF2": 2.98}, {"member": "Nb", "note": "Its own record lists doubts.", "r²SCAN+rVV10": 2.31, "PBEsol": 1.98, "rev-vdW-DF2": 2.16}, {"member": "Ni", "note": "Its own record lists doubts.", "r²SCAN+rVV10": 1.03, "PBEsol": 0.67, "rev-vdW-DF2": 0.83}, {"member": "Pd", "note": "Its own record lists doubts.", "r²SCAN+rVV10": 1.05, "PBEsol": 0.79, "rev-vdW-DF2": 0.91}, {"member": "Pt", "note": "The surface reacts, and a lower structure may well have been missed.", "r²SCAN+rVV10": 1.37, "PBEsol": 1.01, "rev-vdW-DF2": 1.17}, {"member": "Re", "note": "Its flat form's atoms differ in height by 1.1 Å, so that form isn't a level layer. A reacted structure lies 2.3 eV lower in r²SCAN+rVV10. Its own record lists doubts.", "r²SCAN+rVV10": 4.28, "PBEsol": 4.18, "rev-vdW-DF2": 4.05}, {"member": "Rh", "note": "The surface reacts, and a lower structure may well have been missed.", "r²SCAN+rVV10": 0.96, "PBEsol": 0.64, "rev-vdW-DF2": 0.83}, {"member": "Ta", "note": "A reacted structure lies 2.1 eV lower in r²SCAN+rVV10. Its own record lists doubts.", "r²SCAN+rVV10": 3.51, "PBEsol": 3.12, "rev-vdW-DF2": 3.2}, {"member": "Ti", "note": "Its own record lists doubts.", "r²SCAN+rVV10": 0.88, "PBEsol": 0.56, "rev-vdW-DF2": 0.76}, {"member": "W", "note": "A reacted structure lies 1.3 eV lower in r²SCAN+rVV10. Its own record lists doubts.", "r²SCAN+rVV10": 4.39, "PBEsol": 3.94, "rev-vdW-DF2": 3.96}, {"member": "Zn", "note": "Its own record lists doubts.", "r²SCAN+rVV10": 1.29, "PBEsol": 1.08, "rev-vdW-DF2": 0.88}], "agreement": {"margin": 0.04, "all methods": {"on_each_member's_sign": {"agree": 19, "disagree": 0}, "on_each_pair's_order": {"agree": 159, "disagree": 5, "too_close_to_tell": 7}}, "PBEsol against r²SCAN+rVV10": {"on_each_member's_sign": {"agree": 19, "disagree": 0}, "on_each_pair's_order": {"agree": 160, "disagree": 4, "too_close_to_tell": 7}, "mean_difference": -0.307, "mean_absolute_difference_as_percent_of_the_mean_size": 16.1, "mean_absolute_difference_in_changes_between_members_as_percent_of_their_mean_size": 8.9}, "rev-vdW-DF2 against r²SCAN+rVV10": {"on_each_member's_sign": {"agree": 18, "disagree": 0}, "on_each_pair's_order": {"agree": 145, "disagree": 1, "too_close_to_tell": 7}, "mean_difference": -0.236, "mean_absolute_difference_as_percent_of_the_mean_size": 12.2, "mean_absolute_difference_in_changes_between_members_as_percent_of_their_mean_size": 7.7}}}]}